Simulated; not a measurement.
{"material": "P2₁2₁2 Pd₇Se₄(010) on P-3m1 BaMg₂P₂(10-11)", "family": "metals on semiconductors and insulators", "design": {"substrate": "BaMg2P2", "film": "Pd7Se4", "fit": 1}, "method": "One abrupt interface between two stoichiometric slabs in vacuum, at 0 K, with the film strained to the substrate. Indices are on the axes of each space group's standard setting. Each crystal was relaxed beforehand in r²SCAN+rVV10 in VASP. The learned potential PET-MAD ranked its faces and endings, and with D3 chose the arrangement, and but for magnetic metals and some other magnets set the film's thinning and inner displacements and each slab's far face, which DFT holds as they are. r²SCAN+rVV10 in our DFT code (PAW, 480 eV, dipole correction) relaxed up to 6 Å on each side of the interface, and the same atoms of each slab alone, for up to three pairs of endings. The values are those of the pair with the highest work of separation less the cost of its two cuts, which is the potential's less what the bare slabs gain in DFT. Band edges are those of the unstrained bulk crystals in HSE06, plus any spin–orbit shift from r²SCAN in VASP, lined up by the atoms' potentials in each slab's middle, and followed to the interface along any field there.", "check_against_measurements": {"summary": "The barriers were compared with published measurements on 249 pairs, whatever face was measured and with a pair's two barriers related by its measured gap, and were 0.45 eV off for electrons and 0.53 for holes (root mean square), with the largest misses on wide gaps. Their differences between two substrates under one metal beat predicting none, though for electrons only narrowly without the gaps of over 5 eV, but those between two metals on one substrate didn't: they were 0.44 eV off against 0.38, though 70% of those measured at 0.2 eV or more had the right sign. The works were compared with those of 62 pairs, mostly from liquid drops on ceramics or glass and then raised by 28% (the median by which the solid metals' calculated surface energies exceed their liquids' measured surface tensions), and were 0.76 J/m² too high on average, most of all on nitrides, SiC and diamond, and their differences were worse than predicting none (1.04 against 0.54 J/m²). The dipole is unchecked. Where two metals' barriers were calculated to differ by 0.65 eV or more, the measured difference was typically a third of that, so a ranking of metals is the calculation's, and may not hold in real contacts. The 25 electron barriers that were calculated at 0.6 eV or less, with 1.5 eV or more for holes, were 0.5 eV too low on average. About a fifth of the library was added after this comparison: most of its magnets, ordered alloys and semimetals, every crystal of over 24 atoms, and those with Pr, Nd or a noble gas. Eleven electron barriers with those metals, seven of them Cr's, were then 0.77 eV off, or 0.43 without Cr on BN, which was 2.2 eV too low. Three more were stopped unfinished.", "properties": {"electron barrier": {"bar": "missed, with an error in a change of substrate of 0.63 eV, against a bar of 0.40 and 1.31 for predicting no change", "least_change_taken_as_resolved": "0.65 eV"}, "hole barrier": {"bar": "missed, with an error in a change of substrate of 0.80 eV, against a bar of 0.40 and 1.71 for predicting no change", "least_change_taken_as_resolved": "0.8 eV"}}, "failed": {"a barrier's change between two metals on one substrate": "an error of 0.44 eV, against a bar of 0.40 and 0.38 for predicting no change", "work of separation": "an error in a change of 1.04 J/m², against a bar of 0.45 and 0.54 for predicting no change"}}, "known_limit": "Against measurements of liquid metals on crystals with a gap, this method's works of separation did worse than predicting no change. They are those of ideal, clean faces, and can be many times the measured ones, above all on diamond, SiC and nitrides.", "warnings": ["Nothing tests how far the two crystals would react in time, or whether this interface could be grown. Other faces, endings or oxygen contents can give very different values."], "caution": "Some of these results are doubtful; see the notes after them.", "substrate": {"formula": "BaMg2P2", "space_group": "P-3m1", "lattice_lengths_A": [4.35, 4.35, 7.578], "face": "(10-11)", "cells_in_the_ending": 1, "outer_planes_before_relaxing": "Mg, BaP at 0.9 Å, P at 1.2 Å, Mg at 2.0 Å", "on_the_relaxed_bare_face": "each element's outermost atom lies at a depth of 0.0 Å for Mg, 0.4 Å for P and 0.5 Å for Ba", "hse06_gap_eV": 1.76, "r2scan_rvv10_gap_without_spin_orbit_coupling_eV": 1.44, "spin_orbit_coupling_included": true, "bare_ionisation_energy_eV": 4.0, "bare_electron_affinity_eV": 2.24}, "film": {"formula": "Pd7Se4", "space_group": "P2_12_12", "lattice_lengths_A": [6.988, 10.298, 5.315], "face": "(010)", "cells_in_the_ending": 1, "outer_planes_before_relaxing": "Pd, Pd at 0.5 Å, PdSe₂ at 1.4 Å, Pd at 2.2 Å", "on_the_relaxed_bare_face": "each element's outermost atom lies at a depth of 0.0 Å for Pd and 0.9 Å for Se", "note": "The lattice lengths are the unstrained crystal's, and the bare levels the strained film's.", "bare_work_function_eV": 4.7}, "fit": "2 cells of Pd₇Se₄(010) on 2 of BaMg₂P₂(10-11), with [10-1] along [1-210], in 73.6 Å² and 136 atoms; the film is strained by +0.6% and −1.4% in the plane and +0.6% along its normal", "values": {"electron_barrier_eV": 1.11, "hole_barrier_eV": 0.65, "work_of_separation_J_per_m2": 1.81, "shortest_distance_across_A": 2.32, "interface_dipole_eV": 1.34}, "standard_errors": {}, "definitions": {"electron_barrier_eV": "The substrate's conduction edge less the Fermi level.", "hole_barrier_eV": "The Fermi level less the substrate's valence edge.", "work_of_separation_J_per_m2": "The energy to part the interface into two relaxed slabs, with the film still strained.", "shortest_distance_across_A": "The shortest distance between an atom of the substrate and one of the film.", "interface_dipole_eV": "How far joining raises the film's levels against the substrate's, from where a common vacuum level puts them."}, "search": ["the learned potential PET-MAD, with D3's dispersion, relaxed 32 placings of 2 pairs of endings, and has a work of separation of 1.84 J/m² for this one", "BaMg₂P₂ ends, before relaxing and in one cell of its face, in Mg, BaP at 0.9 Å, P at 1.2 Å, Mg at 2.0 Å", "Pd₇Se₄ ends, before relaxing and in one cell of its face, in Pd, Pd at 0.5 Å, PdSe₂ at 1.4 Å, Pd at 2.2 Å", "Pd₇Se₄ is chiral, and the search may have laid it in either hand"], "other_endings": ["in the same DFT with Pd₇Se₄ ending in PdSe, PdSe at 0.6 Å, Pd at 1.5 Å, Pd at 2.0 Å, which ranks 0.58 J/m² behind: electron barrier 0.90 eV, hole barrier 0.86 eV, dipole +2.08 eV and work of separation 1.23 J/m², with a bare work function of 5.22 eV for Pd₇Se₄ and Se–P nearest across (its joined cell's furthest atom, of Mg, moved 0.62 Å)"], "bonding": "shortest distance across 2.32 Å (Pd–P, the film's atom first); contacts within 1.17 times their covalent radii and 0.7 Å of both atoms' shortest: Pd–P 5.4 per nm² at 2.32–2.47 Å, Pd–Mg 6.8 per nm² at 2.68–2.76 Å, Se–Ba 4.1 per nm² at 3.43–3.61 Å, Pd–Ba 4.1 per nm² at 3.65–3.93 Å", "structure": {"cell_A": [[-8.7, 0.0, 0.0], [-2.175, -8.463, 0.0], [0.0, 0.0, 50.4]], "symbols": "Mg P Ba P Mg Mg P Ba P Mg Mg P Ba P Mg Mg P Ba P Mg Mg P Ba P Mg Mg P Ba P Mg Mg P Ba P Mg Mg P Ba P Mg Mg P Ba P Mg Mg P Ba P Mg Mg P Ba P Mg Mg P Ba P Mg Mg P Ba P Mg Mg P Ba P Mg Se Pd Pd Se Pd Pd Pd Se Se Pd Pd Se Pd Pd Se Pd Pd Pd Se Se Pd Pd Se Pd Pd Se Pd Pd Pd Se Se Pd Pd Se Pd Pd Se Pd Pd Pd Se Se Pd Pd Se Pd Pd Se Pd Pd Pd Se Se Pd Pd Se Pd Pd Se Pd Pd Pd Se Se Pd Pd", "substrate_atoms": 70, "positions_from_the_learned_potential_A": [[-6.52, -5.28, 6.57], [-4.35, -4.05, 6.97], [-6.52, -1.57, 7.08], [-6.52, -7.64, 7.42], [-4.35, -6.47, 8.24], [-4.35, -3.61, 9.56], [-6.53, -2.36, 10.31], [-6.53, -8.39, 10.56], [-4.35, -5.94, 10.77], [-6.52, -4.71, 11.52], [-6.52, -1.92, 12.94], [-4.35, -0.69, 13.73], [-4.35, -6.71, 13.92], [-6.52, -4.27, 14.11], [-4.35, -3.03, 14.89], [-4.35, -0.25, 16.31], [-4.35, -7.47, 17.1], [-6.52, -5.03, 17.29], [-4.35, -2.59, 17.48], [-6.52, -1.35, 18.27], [-4.35, -7.03, 19.69], [-6.52, -5.79, 20.47], [-4.35, -3.35, 20.66], [-6.52, -0.91, 20.85], [-6.52, -8.14, 21.64], [-6.52, -5.36, 23.06], [-4.35, -4.14, 23.83], [-6.51, -1.66, 24.05], [-6.53, -7.69, 24.24], [-4.32, -6.51, 24.99], [-4.33, -3.61, 26.37], [-6.49, -2.42, 27.14], [-6.6, -8.32, 27.67], [-4.3, -6.0, 27.5], [-6.47, -4.81, 28.2], [-2.17, -5.28, 6.57], [-8.7, -4.05, 6.97], [-2.17, -1.57, 7.08], [-2.17, -7.64, 7.42], [-8.7, -6.47, 8.24], [-8.7, -3.61, 9.56], [-2.18, -2.36, 10.31], [-2.18, -8.39, 10.56], [-8.7, -5.94, 10.77], [-2.17, -4.71, 11.52], [-2.17, -1.92, 12.94], [-8.7, -0.69, 13.73], [-8.7, -6.71, 13.92], [-2.17, -4.27, 14.11], [-8.7, -3.03, 14.89], [-8.7, -0.25, 16.31], [-8.7, -7.47, 17.1], [-2.17, -5.03, 17.29], [-8.7, -2.59, 17.48], [-2.17, -1.35, 18.27], [-8.7, -7.03, 19.69], [-2.17, -5.79, 20.47], [-8.7, -3.35, 20.66], [-2.17, -0.91, 20.85], [-2.17, -8.14, 21.64], [-2.17, -5.36, 23.06], [-8.7, -4.11, 23.81], [-2.19, -1.64, 24.03], [-2.17, -7.72, 24.21], [-8.71, -6.5, 24.92], [-8.69, -3.57, 26.33], [-2.22, -2.32, 27.1], [-8.68, -0.1, 27.59], [-8.67, -5.89, 27.38], [-2.15, -4.66, 28.19], [-6.62, -2.07, 43.83], [-8.39, -8.14, 43.49], [-8.9, -1.82, 43.1], [-8.06, -5.76, 43.23], [-2.05, -7.6, 42.26], [-4.47, -0.79, 41.77], [-1.74, -0.84, 40.9], [-8.85, -2.94, 40.91], [-6.7, -0.05, 40.94], [-6.58, -2.34, 40.04], [-9.25, -6.55, 39.57], [-0.77, -0.1, 38.64], [-6.61, -6.77, 38.59], [-7.1, -0.44, 38.11], [-4.66, -0.68, 38.03], [-7.59, -3.08, 37.12], [-8.29, -5.78, 36.62], [-5.62, -1.46, 35.76], [-9.4, -7.85, 35.75], [-0.68, -2.23, 35.73], [-2.99, -8.39, 34.89], [-3.56, -0.0, 34.42], [-6.65, -2.19, 33.51], [-8.4, -8.27, 33.43], [-8.98, -1.84, 32.92], [-8.16, -5.9, 32.94], [-10.6, -7.58, 31.82], [-4.52, -0.78, 31.36], [-1.71, -0.69, 30.65], [-8.7, -2.8, 30.6], [-6.69, -0.15, 30.43], [-6.38, -2.49, 29.54], [-9.24, -6.37, 29.53], [-3.35, -6.3, 43.83], [-2.95, -3.91, 43.49], [-5.64, -6.06, 43.1], [-2.63, -1.52, 43.23], [-5.32, -3.37, 42.26], [-9.9, -5.02, 41.77], [-7.18, -5.08, 40.9], [-5.59, -7.17, 40.91], [-3.44, -4.28, 40.94], [-3.32, -6.57, 40.04], [-3.81, -2.32, 39.57], [-6.21, -4.34, 38.64], [-1.17, -2.53, 38.59], [-3.84, -4.67, 38.11], [-1.4, -4.91, 38.03], [-4.33, -7.31, 37.12], [-2.85, -1.55, 36.62], [-2.36, -5.7, 35.76], [-3.96, -3.62, 35.75], [-6.12, -6.46, 35.73], [-6.25, -4.16, 34.89], [-9.01, -4.22, 34.43], [-3.3, -6.44, 33.47], [-3.03, -3.98, 33.47], [-5.69, -6.09, 32.99], [-2.75, -1.62, 32.86], [-5.27, -3.35, 31.94], [-9.92, -4.79, 31.59], [-7.19, -4.91, 30.77], [-5.62, -7.07, 30.69], [-3.42, -4.25, 30.69], [-3.39, -6.58, 29.72], [-3.35, -2.35, 29.18]], "relaxed_positions_A": [[-6.52, -5.28, 6.57], [-4.35, -4.05, 6.97], [-6.52, -1.57, 7.08], [-6.52, -7.64, 7.42], [-4.35, -6.47, 8.24], [-4.35, -3.61, 9.56], [-6.53, -2.36, 10.31], [-6.53, -8.39, 10.56], [-4.35, -5.94, 10.77], [-6.52, -4.71, 11.52], [-6.52, -1.92, 12.94], [-4.35, -0.69, 13.73], [-4.35, -6.71, 13.92], [-6.52, -4.27, 14.11], [-4.35, -3.03, 14.89], [-4.35, -0.25, 16.31], [-4.35, -7.47, 17.1], [-6.52, -5.03, 17.29], [-4.35, -2.59, 17.48], [-6.52, -1.35, 18.27], [-4.35, -7.03, 19.69], [-6.52, -5.79, 20.47], [-4.35, -3.35, 20.66], [-6.52, -0.91, 20.85], [-6.52, -8.14, 21.64], [-6.52, -5.36, 23.06], [-4.34, -4.15, 23.82], [-6.49, -1.65, 24.06], [-6.51, -7.72, 24.24], [-4.33, -6.55, 24.97], [-4.35, -3.69, 26.35], [-6.44, -2.47, 27.2], [-6.46, -8.53, 27.94], [-4.33, -6.06, 27.51], [-6.43, -4.84, 28.37], [-2.17, -5.28, 6.57], [-8.7, -4.05, 6.97], [-2.17, -1.57, 7.08], [-2.17, -7.64, 7.42], [-8.7, -6.47, 8.24], [-8.7, -3.61, 9.56], [-2.18, -2.36, 10.31], [-2.18, -8.39, 10.56], [-8.7, -5.94, 10.77], [-2.17, -4.71, 11.52], [-2.17, -1.92, 12.94], [-8.7, -0.69, 13.73], [-8.7, -6.71, 13.92], [-2.17, -4.27, 14.11], [-8.7, -3.03, 14.89], [-8.7, -0.25, 16.31], [-8.7, -7.47, 17.1], [-2.17, -5.03, 17.29], [-8.7, -2.59, 17.48], [-2.17, -1.35, 18.27], [-8.7, -7.03, 19.69], [-2.17, -5.79, 20.47], [-8.7, -3.35, 20.66], [-2.17, -0.91, 20.85], [-2.17, -8.14, 21.64], [-2.17, -5.36, 23.06], [-8.68, -4.14, 23.82], [-2.17, -1.66, 24.02], [-2.16, -7.73, 24.23], [-8.68, -6.54, 24.94], [-8.58, -3.65, 26.34], [-2.12, -2.44, 27.04], [-8.65, -0.11, 27.65], [-8.56, -6.0, 27.45], [-2.11, -4.85, 27.97], [-6.79, -1.9, 43.96], [-8.57, -7.98, 43.62], [-9.08, -1.66, 43.24], [-8.24, -5.59, 43.36], [-2.23, -7.43, 42.39], [-4.64, -0.62, 41.9], [-1.92, -0.68, 41.03], [-9.03, -2.77, 41.04], [-6.88, 0.12, 41.08], [-6.76, -2.18, 40.17], [-9.42, -6.38, 39.7], [-0.95, 0.06, 38.77], [-6.79, -6.6, 38.72], [-7.28, -0.27, 38.24], [-4.84, -0.51, 38.16], [-7.77, -2.91, 37.25], [-8.47, -5.62, 36.75], [-5.8, -1.3, 35.89], [-9.58, -7.69, 35.88], [-0.86, -2.06, 35.86], [-3.17, -8.22, 35.02], [-3.72, 0.19, 34.54], [-6.72, -2.03, 33.64], [-8.5, -8.09, 33.58], [-9.07, -1.6, 33.11], [-8.48, -5.71, 32.96], [-10.62, -7.31, 31.96], [-4.66, -0.56, 31.53], [-1.86, -0.32, 31.02], [-8.79, -2.57, 30.83], [-6.79, -0.06, 30.53], [-6.63, -2.38, 29.59], [-9.27, -6.29, 29.64], [-3.53, -6.13, 43.96], [-3.13, -3.74, 43.62], [-5.82, -5.89, 43.24], [-2.8, -1.36, 43.36], [-5.49, -3.2, 42.39], [-10.08, -4.85, 41.9], [-7.35, -4.91, 41.03], [-5.77, -7.0, 41.04], [-3.62, -4.11, 41.08], [-3.5, -6.41, 40.17], [-3.99, -2.15, 39.7], [-6.39, -4.17, 38.77], [-1.35, -2.37, 38.72], [-4.02, -4.5, 38.24], [-1.58, -4.74, 38.16], [-4.51, -7.14, 37.25], [-3.03, -1.38, 36.75], [-2.54, -5.53, 35.89], [-4.14, -3.46, 35.88], [-6.3, -6.29, 35.86], [-6.43, -3.99, 35.02], [-9.19, -4.03, 34.51], [-3.47, -6.25, 33.57], [-3.12, -3.83, 33.57], [-5.93, -5.88, 33.11], [-2.88, -1.46, 33.02], [-5.3, -3.18, 32.04], [-10.29, -4.5, 31.44], [-7.39, -4.68, 30.96], [-5.72, -6.87, 30.84], [-3.78, -3.94, 30.37], [-3.46, -6.39, 29.8], [-2.05, -2.53, 29.37]], "largest_force_eV_per_A": 0.029}, "notes_on_the_results": {"warnings": ["The joined cell has rearranged, moving an atom of Pd in Pd₇Se₄ by 2.0 Å, and another search could end elsewhere."]}, "run_times": ["structure search with the learned potential PET-MAD and D3 (136 atoms): 207 s on 16 vCPUs (Intel Xeon).", "r²SCAN+rVV10 potentials and edges of a bulk crystal in our DFT code (5 atoms): 4 s on 16 vCPUs (AMD EPYC).", "HSE06 band edges of a bulk crystal in our DFT code (5 atoms): 8 s on 16 vCPUs (AMD EPYC).", "r²SCAN+rVV10 relaxation of a slab in our DFT code, 5 runs (66 to 136 atoms): 28 to 578 s each on 16 vCPUs (AMD EPYC, Intel Xeon).", "r²SCAN+rVV10 single point of a slab in our DFT code, 5 runs (66 to 136 atoms): 85 to 547 s each on 16 vCPUs (AMD EPYC, Intel Xeon)."]}